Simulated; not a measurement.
{"property": "local vibrational modes of a defect", "host": "4H-SiC", "formula": "SiC", "defect": "B on a site of Si paired with P on a site of Si", "symbol": "B_Si–P_Si", "charge": "0", "space_group_of_the_host": "P6_3mc", "series": ["Local modes of B on a site of Si paired with another defect, in 4H-SiC", "Local modes of B_Si–P_Si in 4H-SiC, by charge", "Local modes of B_Si–P_Si(0) across hosts"], "method": "Every value is calculated by DFT, and not measured, in the plane-wave PAW program VASP 6.6.1, and is in the meta-GGA r²SCAN unless it's under another method's name. The cell has 96 sites, on the lattice of r²SCAN in our DFT code, with one mean-value k-point, a cutoff of 500 eV and the PAW files B_GW, C_GW_new, P_GW and Si. Each run began with a rough one in PBEsol. The form and spin that it starts from were the lowest at this charge in HSE06, in a search of many sites, shapes and spins in our DFT code, on an earlier build, in which this charge is stable for some Fermi levels. That leaves out states whose carrier spreads into the host's bands. Such a search misses a lower form in about 4% of cases. r²SCAN relaxed that start, and moved each light atom (P#2 and B#1) by ±0.02 Å along three axes. The other force constants began as the perfect supercell's in r²SCAN, with guessed springs for new bonds. Those that a local mode needs were then calculated, by further moves along it, until at least 95% of it lay along calculated moves. That analysis is by our own code. To compare methods, the screened hybrid HSE06 and the GGAs PBEsol and RPBE were each set to relax the defect in that cell, and to move it there along the highest of those modes, up to three (only the highest of a degenerate set), allowing for a small change in their shape. All keep that one lattice. Each method's own would change its values. There is no dispersion term, spin–orbit coupling, temperature or zero-point expansion of the lattice.", "lab_check": "For modes of heavier atoms, r²SCAN passed a check against 45 measured lines in semiconductors, with none in an oxide. It found no mode for one. Its harmonic values of the rest were 2.0% off on average and 9% at worst, and its changes between defects in one host were 8% off, with the right sign in 269 of the 270 that were over 3%. HSE06 was about 2% off, and PBEsol and RPBE 3 to 4% too low. Over both H and heavier atoms, 45 isotope shifts were 4.6% off. Most of the measured lines were read in abstracts, reviews and tables, and no mode in a gap of the host's bands was among them.", "known_error": "In 95 defects in oxides, nitrides and other crystals with wide gaps, a cell of about twice this size changed local modes by 0.5% on average and 2.6% at most, but for one that relaxed otherwise. A 2×2×2 k-mesh changed those of about 120 defects by 0.2% on average and 3% at most. Harder PAW files at 950 eV changed 115 defects' modes by 0.5% on average and 7% at most. Moving every atom changed three defects' by at most 0.2%. A mode near a band's edge can count as local in one cell and not in another, and one can be missed if it's weakly localised, above all in a gap, or if it lies mostly on a displaced neighbour. Under 1,000 cm⁻¹ HSE06's values, which come from its forces, are now and then rough. ", "definitions": "A local mode here lies outside the perfect crystal's phonon bands (over 1% above their top, or in a gap and 2.5% clear of them), and has at least 30% of its kinetic energy on the light atoms and their neighbours. The defect's other atoms may have modes of their own, which are given apart, and only where they were calculated and lie over 2% above the bands. The point group is that of the atoms within about 3 Å of the defect, to 0.05 Å. Modes that it makes degenerate are given as one, at their mean, since the cell's shape and its k-points can split them, and can lower the point group too. Wavenumbers are harmonic unless they're called anharmonic, and are for each element's commonest isotope. Whether a mode shows in infrared absorption or Raman scattering isn't calculated. A light atom's force constants and own wavenumbers are with every other atom held, along its three principal axes, and aren't lines of a spectrum. Its quartiles are those of the wavenumbers among which its kinetic energy along that axis is shared once all atoms move. Inside the host's bands these are rough, since they rest mostly on the perfect crystal's force constants, and are no sharp lines. A small v is a vacancy.", "structure_in_r²SCAN": {"shape": "One B lies on a 4-fold site of Si, with 4 C at 1.74 to 1.85 Å. One P lies on a 4-fold site of Si, with 4 C at 1.81 to 1.85 Å. Those two atoms are 3.05 Å apart.", "point_group": "Cs", "atoms_Å": {"B#1": "0.000 0.000 0.000", "P#2": "0.003 1.726 2.516", "C#3": "0.002 1.643 -0.572", "C#4": "-1.436 -0.849 -0.558", "C#5": "1.439 -0.848 -0.558", "C#6": "0.002 0.038 1.847", "C#7": "1.488 2.612 1.942", "C#8": "-1.486 2.612 1.941", "C#9": "0.002 1.747 4.365"}, "largest_force_left_eV/Å": 0.004}, "electrons_in_r²SCAN": {"net_spin_μB": 0, "least_gap_within_one_spin_at_the_k_point_eV": 2.93, "energies_of_other_net_spins_above_it_unrelaxed_eV": {"2 μB": 2.94}}, "top_of_the_host's_phonon_bands_in_r²SCAN": "956 cm⁻¹, from the force constants of a perfect cell of 160 sites. Those lack the long-range field of the longest longitudinal optical waves, which may lie higher, or in a gap. Without that field a gap among the optical bands can also close, and a mode in it then isn't listed.", "local_modes": [{"r²SCAN_wavenumber_cm⁻¹": 719, "degeneracy": 1, "lies": "in the gap between the host's phonon bands, from 627 to 740 cm⁻¹", "motion": "It's mostly a motion of other atoms, with under a tenth of its kinetic energy on P#2 and B#1.", "shares_of_its_kinetic_energy": {"C#7": 0.28, "C#8": 0.28, "C#9": 0.13, "C#6": 0.02}, "moves_for_a_longest_of_1": {"B#1": "-0.05 0.01 -0.01", "C#3": "0.06 -0.02 0.02", "C#4": "-0.02 0.02 0.10", "C#5": "-0.07 0.02 -0.09", "C#6": "0.29 -0.01 0.00", "C#7": "-0.50 0.52 -0.69", "C#8": "-0.52 -0.49 0.70", "C#9": "0.67 -0.05 -0.05"}, "by_method_cm⁻¹": {"r²SCAN": 719, "HSE06": 725, "PBEsol": 710, "RPBE": 717}, "methods'_range_as_%_of_their_mean": 2.1}, {"r²SCAN_wavenumber_cm⁻¹": 697, "degeneracy": 1, "lies": "in the gap between the host's phonon bands, from 627 to 740 cm⁻¹", "shares_of_its_kinetic_energy": {"C#4": 0.24, "B#1": 0.2, "C#3": 0.2, "C#5": 0.13}, "moves_for_a_longest_of_1": {"B#1": "-0.13 -0.94 0.00", "P#2": "0.00 0.12 0.04", "C#3": "-0.05 0.80 -0.41", "C#4": "0.88 0.28 0.38", "C#5": "-0.64 0.19 0.29", "C#6": "-0.03 -0.13 -0.24", "C#7": "-0.06 -0.06 0.06", "C#8": "0.09 -0.04 0.05"}, "changes_of_bonds_with_those_moves": {"P#2–C#6": 0.34, "P#2–C#7": -0.14, "P#2–C#8": -0.16, "B#1–C#3": 1.78, "B#1–C#4": -1.53, "B#1–C#5": -1.05, "B#1–C#6": -0.23}, "isotopes_in_r²SCAN": [{"change": "¹⁰B in place of ¹¹B at B#1", "wavenumber_cm⁻¹": 704, "shift_cm⁻¹": 7.2}], "by_method_cm⁻¹": {"r²SCAN": 697, "HSE06": 718, "PBEsol": 713, "RPBE": 715}, "methods'_range_as_%_of_their_mean": 3.0}, {"r²SCAN_wavenumber_cm⁻¹": 678, "degeneracy": 1, "lies": "in the gap between the host's phonon bands, from 627 to 740 cm⁻¹", "shares_of_its_kinetic_energy": {"C#5": 0.37, "C#4": 0.24, "B#1": 0.18}, "moves_for_a_longest_of_1": {"B#1": "-0.72 0.09 -0.01", "C#3": "-0.09 -0.08 0.04", "C#4": "0.63 0.40 0.31", "C#5": "0.79 -0.47 -0.39", "C#6": "-0.11 0.01 0.04"}, "changes_of_bonds_with_those_moves": {"B#1–C#3": -0.17, "B#1–C#4": -1.35, "B#1–C#5": 1.62}, "isotopes_in_r²SCAN": [{"change": "¹⁰B in place of ¹¹B at B#1", "wavenumber_cm⁻¹": 685, "shift_cm⁻¹": 7.0}], "by_method_cm⁻¹": {"r²SCAN": 678, "HSE06": 702, "PBEsol": 698, "RPBE": 700}, "methods'_range_as_%_of_their_mean": 3.4}], "light_atoms_in_r²SCAN": [{"atom": "P#2", "neighbours_Å": {"C#6": 1.815, "C#7": 1.823, "C#8": 1.825, "C#9": 1.849}, "principal_axes": [{"axis": "-0.30 -0.95 0.08", "force_constant_eV/Å²": 30.6, "own_wavenumber_cm⁻¹": 518, "quartiles_cm⁻¹": [340, 430, 580]}, {"axis": "-0.95 0.30 -0.02", "force_constant_eV/Å²": 30.3, "own_wavenumber_cm⁻¹": 515, "quartiles_cm⁻¹": [370, 460, 590]}, {"axis": "0.01 0.08 1.00", "force_constant_eV/Å²": 27.7, "own_wavenumber_cm⁻¹": 493, "quartiles_cm⁻¹": [330, 410, 580]}]}, {"atom": "B#1", "neighbours_Å": {"C#3": 1.739, "C#4": 1.759, "C#5": 1.761, "C#6": 1.847}, "principal_axes": [{"axis": "-0.08 -0.99 0.12", "force_constant_eV/Å²": 17.0, "own_wavenumber_cm⁻¹": 648, "quartiles_cm⁻¹": [530, 640, 700]}, {"axis": "-1.00 0.08 -0.03", "force_constant_eV/Å²": 15.8, "own_wavenumber_cm⁻¹": 626, "quartiles_cm⁻¹": [530, 620, 680]}, {"axis": "-0.02 0.12 0.99", "force_constant_eV/Å²": 12.6, "own_wavenumber_cm⁻¹": 558, "quartiles_cm⁻¹": [460, 540, 570]}]}], "bonds_by_method_Å": {"mean from P#2 to C#6, C#7, C#8 and C#9": {"r²SCAN": 1.828, "HSE06": 1.826, "PBEsol": 1.827, "RPBE": 1.831}, "mean from B#1 to C#3, C#4 and C#5": {"r²SCAN": 1.753, "HSE06": 1.748, "PBEsol": 1.74, "RPBE": 1.743}}, "host_crystal": {"primitive_cell_Å": ["3.0779 0.0000 0.0000", "-1.5390 2.6655 0.0000", "0.0000 0.0000 10.0772"], "supercell_matrices": {"96 sites": [[4, 2, 0], [-2, 2, 0], [1, 2, 1]]}}, "run_times": ["r²SCAN relaxation, force constants and local modes, in VASP, in the small cell (96 atoms): 6,273 s on 16 vCPUs (AMD EPYC).", "HSE06 relaxation and displacements, in VASP, in the small cell (96 atoms): 829 s on 32 vCPUs (Intel Xeon).", "PBEsol relaxation and displacements, in VASP, in the small cell (96 atoms): 360 s on 16 vCPUs (AMD EPYC).", "RPBE relaxation and displacements, in VASP, in the small cell (96 atoms): 256 s on 16 vCPUs (AMD EPYC).", "r²SCAN single point at another spin, in VASP, in the small cell (96 atoms): 86 s on 16 vCPUs (AMD EPYC)."]}